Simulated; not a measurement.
{"series": "Core-level shifts of the host's atoms around a guest on a site of Ge next to an interstitial H in quartz-type GeO₂", "what_changes": "the guest and the charge, and with them at times the shape or the kind of site", "about": "These values are gathered from the members' own records, and the series may have further members that aren't given here. A pair of members is compared in the methods that have both. The methods disagree on it if two put it in opposite orders, each by more than any stated margin, and it's otherwise too close to tell if one is within that margin. Signs are counted likewise. A percentage is null where the mean size is within the margin. Agreement between methods doesn't show that they're right.", "quantities": [{"quantity": "the O 1s shift of any O that is bonded to H, or else of the defect's own O, or else of the one whose bonds it changes most, or if our count of bonds finds none, of the one within 5.5 Å that has the largest initial-state shift, against its own site in the perfect crystal (or, if it's on none, the mean of the sites), in eV", "methods_and_checks": ["Each is a ΔSCF shift in VASP, with a whole core hole, on r²SCAN's structure in a cell of 126 sites, and is positive for a higher binding energy. A small v is a vacancy. This method missed its lab check: r²SCAN's shifts of hosts' atoms were a mean 56% off those measured for the same bonds at surfaces, at interfaces and in films, mostly too large at charged defects and too small at neutral ones, and its shifts of guests were 89% off. That of Si–H in silicon had the wrong sign, and no metal's line was checked."], "members": [{"member": "Al_Ge–H_i(0)", "note": "The O is on or near a site of its own, 1.0 Å from the nearest part of the defect, and has 1 H at 0.99 Å, 1 Ge at 1.82 Å and 1 Al at 1.89 Å.", "r²SCAN": 2.08, "HSE06": 2.09, "PBEsol": 1.94}, {"member": "Hf_Ge–H_i(+1)", "note": "The O is on or near a site of its own, 1.0 Å from the nearest part of the defect, and has 1 H at 1.02 Å, 1 Ge at 1.83 Å and 1 Hf at 2.08 Å.", "r²SCAN": 2.36, "HSE06": 2.41, "PBEsol": 2.24}, {"member": "Y_Ge–H_i(0)", "note": "The O is on or near a site of its own, 1.0 Å from the nearest part of the defect, and has 1 H at 0.99 Å, 1 Ge at 1.80 Å and 1 Y at 2.30 Å. Another O shifts the other way, by -1.53 eV in r²SCAN.", "r²SCAN": 1.44, "HSE06": 1.47, "PBEsol": 1.34}], "agreement": {"margin": 0.1, "all methods": {"on_each_member's_sign": {"agree": 3, "disagree": 0}, "on_each_pair's_order": {"agree": 3, "disagree": 0}}, "HSE06 against r²SCAN": {"on_each_member's_sign": {"agree": 3, "disagree": 0}, "on_each_pair's_order": {"agree": 3, "disagree": 0}, "mean_difference": 0.03, "mean_absolute_difference_as_percent_of_the_mean_size": 1.5, "mean_absolute_difference_in_changes_between_members_as_percent_of_their_mean_size": 4.3}, "PBEsol against r²SCAN": {"on_each_member's_sign": {"agree": 3, "disagree": 0}, "on_each_pair's_order": {"agree": 3, "disagree": 0}, "mean_difference": -0.12, "mean_absolute_difference_as_percent_of_the_mean_size": 6.1, "mean_absolute_difference_in_changes_between_members_as_percent_of_their_mean_size": 4.3}}}]}